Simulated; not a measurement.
{"material": "P4₂/mnm RuO₂(110) on Pnma Rb₂ZnCl₄(010)", "family": "metals on semiconductors and insulators", "design": {"substrate": "Rb2ZnCl4", "film": "RuO2", "fit": 1}, "method": "One abrupt interface between two stoichiometric slabs in vacuum, at 0 K, with the film strained to the substrate. Indices are on the axes of each space group's standard setting. Each crystal was relaxed beforehand in r²SCAN+rVV10 in VASP. The learned potential PET-MAD ranked its faces and endings, and with D3 chose the arrangement, and but for magnetic metals and some other magnets set the film's thinning and inner displacements and each slab's far face, which DFT holds as they are. r²SCAN+rVV10 in our DFT code (PAW, 480 eV, dipole correction) relaxed up to 6 Å on each side of the interface, and the same atoms of each slab alone, for up to three pairs of endings. The values are those of the pair with the highest work of separation less the cost of its two cuts, which is the potential's less what the bare slabs gain in DFT. Band edges are those of the unstrained bulk crystals in HSE06, plus any spin–orbit shift from r²SCAN in VASP, lined up by the atoms' potentials in each slab's middle, and followed to the interface along any field there.", "check_against_measurements": {"summary": "The barriers were compared with published measurements on 249 pairs, whatever face was measured and with a pair's two barriers related by its measured gap, and were 0.45 eV off for electrons and 0.53 for holes (root mean square), with the largest misses on wide gaps. Their differences between two substrates under one metal beat predicting none, though for electrons only narrowly without the gaps of over 5 eV, but those between two metals on one substrate didn't: they were 0.44 eV off against 0.38, though 70% of those measured at 0.2 eV or more had the right sign. The works were compared with those of 62 pairs, mostly from liquid drops on ceramics or glass and then raised by 28% (the median by which the solid metals' calculated surface energies exceed their liquids' measured surface tensions), and were 0.76 J/m² too high on average, most of all on nitrides, SiC and diamond, and their differences were worse than predicting none (1.04 against 0.54 J/m²). The dipole is unchecked. Where two metals' barriers were calculated to differ by 0.65 eV or more, the measured difference was typically a third of that, so a ranking of metals is the calculation's, and may not hold in real contacts. The 25 electron barriers that were calculated at 0.6 eV or less, with 1.5 eV or more for holes, were 0.5 eV too low on average. About a fifth of the library was added after this comparison: most of its magnets, ordered alloys and semimetals, every crystal of over 24 atoms, and those with Pr, Nd or a noble gas. Eleven electron barriers with those metals, seven of them Cr's, were then 0.77 eV off, or 0.43 without Cr on BN, which was 2.2 eV too low. Three more were stopped unfinished.", "properties": {"electron barrier": {"bar": "missed, with an error in a change of substrate of 0.63 eV, against a bar of 0.40 and 1.31 for predicting no change", "least_change_taken_as_resolved": "0.65 eV"}, "hole barrier": {"bar": "missed, with an error in a change of substrate of 0.80 eV, against a bar of 0.40 and 1.71 for predicting no change", "least_change_taken_as_resolved": "0.8 eV"}}, "failed": {"a barrier's change between two metals on one substrate": "an error of 0.44 eV, against a bar of 0.40 and 0.38 for predicting no change", "work of separation": "an error in a change of 1.04 J/m², against a bar of 0.45 and 0.54 for predicting no change"}}, "known_limit": "Against measurements of liquid metals on crystals with a gap, this method's works of separation did worse than predicting no change. They are those of ideal, clean faces, and can be many times the measured ones, above all on diamond, SiC and nitrides.", "warnings": ["Only those faces of Rb₂ZnCl₄ that have small cells were tried, so it may have one of lower energy.", "Nothing tests how far the two crystals would react in time, or whether this interface could be grown. Other faces, endings or oxygen contents can give very different values."], "caution": "Some of these results are doubtful; see the notes after them.", "substrate": {"formula": "Rb2ZnCl4", "space_group": "Pnma", "lattice_lengths_A": [9.216, 7.102, 12.592], "face": "(010)", "cells_in_the_ending": 1, "outer_planes_before_relaxing": "Cl₂, Rb₄Zn₂Cl₄ at 1.8 Å (the cut goes through a plane of Cl₄, and leaves it partly filled, with Cl₂)", "on_the_relaxed_bare_face": "each element's outermost atom lies at a depth of 0.0 Å for Cl, 1.7 Å for Zn and 1.7 Å for Rb", "hse06_gap_eV": 5.96, "r2scan_rvv10_gap_without_spin_orbit_coupling_eV": 5.14, "spin_orbit_coupling_included": true, "bare_ionisation_energy_eV": 7.96, "bare_electron_affinity_eV": 2.0}, "film": {"formula": "RuO2", "space_group": "P4_2/mnm", "lattice_lengths_A": [4.469, 4.469, 3.11], "face": "(110)", "cells_in_the_ending": 1, "outer_planes_before_relaxing": "O, Ru₂O₂ at 1.2 Å, O at 2.5 Å", "on_the_relaxed_bare_face": "each element's outermost atom lies at a depth of 0.0 Å for O and 1.1 Å for Ru", "note": "The lattice lengths are the unstrained crystal's, and the bare levels the strained film's.", "bare_work_function_eV": 5.48}, "fit": "6 cells of RuO₂(110) on 1 of Rb₂ZnCl₄(010), with [001] along [100], in 116.0 Å² and 228 atoms; the film is strained by −0.4% and −1.2% in the plane and +0.7% along its normal", "values": {"electron_barrier_eV": 3.2, "hole_barrier_eV": 2.77, "work_of_separation_J_per_m2": 0.68, "shortest_distance_across_A": 1.91, "interface_dipole_eV": 0.28}, "standard_errors": {}, "definitions": {"electron_barrier_eV": "The substrate's conduction edge less the Fermi level.", "hole_barrier_eV": "The Fermi level less the substrate's valence edge.", "work_of_separation_J_per_m2": "The energy to part the interface into two relaxed slabs, with the film still strained.", "shortest_distance_across_A": "The shortest distance between an atom of the substrate and one of the film.", "interface_dipole_eV": "How far joining raises the film's levels against the substrate's, from where a common vacuum level puts them."}, "search": ["the learned potential PET-MAD, with D3's dispersion, relaxed 32 placings, and has a work of separation of 0.63 J/m² for this one", "Rb₂ZnCl₄ ends, before relaxing and in one cell of its face, in Cl₂, Rb₄Zn₂Cl₄ at 1.8 Å (the cut goes through a plane of Cl₄, and leaves it partly filled, with Cl₂)", "RuO₂ ends, before relaxing and in one cell of its face, in O, Ru₂O₂ at 1.2 Å, O at 2.5 Å"], "other_endings": [], "bonding": "shortest distance across 1.91 Å (O–Zn, the film's atom first); contacts within 1.17 times their covalent radii and 0.7 Å of both atoms' shortest: O–Zn 0.9 per nm² at 1.91 Å, Ru–Cl 2.6 per nm² at 2.40–2.46 Å, O–Rb 2.6 per nm² at 2.76–2.82 Å, Ru–Rb 0.9 per nm² at 4.26 Å", "structure": {"cell_A": [[9.216, 0.0, 0.0], [0.0, 12.592, 0.0], [0.0, 0.0, 48.0]], "symbols": "Cl Cl Rb Rb Rb Rb Zn Zn Cl Cl Cl Cl Cl Cl Cl Cl Rb Rb Rb Rb Zn Zn Cl Cl Cl Cl Cl Cl Cl Cl Rb Rb Rb Rb Zn Zn Cl Cl Cl Cl Cl Cl Cl Cl Rb Rb Rb Rb Zn Zn Cl Cl Cl Cl Cl Cl Cl Cl Rb Rb Rb Rb Zn Zn Cl Cl Cl Cl Cl Cl Cl Cl Rb Rb Rb Rb Zn Zn Cl Cl Cl Cl Cl Cl O Ru Ru O O O O Ru Ru O O O O Ru Ru O O O O Ru Ru O O O O Ru Ru O O O O Ru Ru O O O O Ru Ru O O O O Ru Ru O O O O Ru Ru O O O O Ru Ru O O O O Ru Ru O O O O Ru Ru O O O O Ru Ru O O O O Ru Ru O O O O Ru Ru O O O O Ru Ru O O O O Ru Ru O O O O Ru Ru O O O O Ru Ru O O O O Ru Ru O O O O Ru Ru O O O O Ru Ru O O O O Ru Ru O O O O Ru Ru O O O", "substrate_atoms": 84, "positions_from_the_learned_potential_A": [[1.66, 8.37, 7.04], [6.26, 10.53, 7.04], [4.76, 4.06, 9.16], [0.15, 2.24, 9.16], [7.95, 8.19, 8.76], [3.35, 10.72, 8.77], [7.07, 11.72, 8.73], [2.46, 7.18, 8.73], [4.71, 7.32, 9.06], [0.1, 11.57, 9.06], [6.36, 1.27, 8.83], [1.75, 5.03, 8.81], [3.04, 1.6, 10.4], [7.65, 4.7, 10.39], [6.18, 10.69, 10.6], [1.56, 8.2, 10.6], [4.42, 8.47, 12.34], [9.02, 10.42, 12.34], [1.13, 5.4, 12.36], [5.74, 0.9, 12.37], [2.1, 0.91, 12.34], [6.71, 5.39, 12.34], [4.47, 5.08, 12.36], [9.08, 1.21, 12.36], [2.88, 11.38, 12.5], [7.48, 7.51, 12.5], [1.65, 8.25, 14.06], [6.26, 10.63, 14.06], [7.57, 4.34, 14.14], [2.96, 1.96, 14.14], [4.76, 4.08, 15.88], [0.16, 2.22, 15.88], [8.06, 7.33, 15.88], [3.45, 11.56, 15.88], [7.15, 11.63, 15.88], [2.54, 7.26, 15.88], [4.78, 7.39, 15.88], [0.18, 11.5, 15.88], [6.29, 1.13, 15.88], [1.68, 5.16, 15.88], [2.96, 1.96, 17.61], [7.57, 4.34, 17.61], [6.26, 10.63, 17.69], [1.65, 8.25, 17.69], [4.45, 8.51, 19.43], [9.06, 10.37, 19.43], [1.16, 5.26, 19.43], [5.77, 1.03, 19.43], [2.06, 0.97, 19.43], [6.67, 5.33, 19.43], [4.43, 5.2, 19.43], [9.04, 1.1, 19.43], [2.93, 11.46, 19.43], [7.54, 7.43, 19.43], [1.65, 8.25, 21.16], [6.26, 10.63, 21.16], [7.57, 4.34, 21.24], [2.96, 1.96, 21.24], [4.77, 4.07, 23.11], [0.27, 2.23, 23.04], [8.09, 7.36, 22.77], [3.34, 11.49, 22.94], [7.02, 11.69, 23.02], [2.65, 7.38, 22.99], [4.88, 7.42, 22.83], [0.03, 11.4, 23.0], [6.35, 1.25, 22.82], [1.75, 5.32, 23.25], [3.32, 1.33, 25.35], [7.71, 4.45, 24.58], [5.99, 10.98, 24.92], [1.95, 8.75, 24.67], [4.51, 8.48, 26.62], [8.85, 10.57, 26.31], [1.13, 6.24, 26.54], [6.2, 1.68, 26.58], [1.95, 1.48, 27.15], [6.87, 5.52, 26.39], [4.69, 5.19, 26.34], [0.02, 1.08, 26.05], [2.28, 10.38, 27.85], [7.52, 7.65, 26.01], [8.05, 4.11, 27.83], [2.22, 3.71, 27.84], [5.13, 10.3, 40.96], [5.14, 7.15, 39.67], [6.67, 10.3, 39.85], [6.67, 8.35, 39.83], [6.67, 5.95, 39.82], [5.14, 10.3, 38.55], [5.14, 7.15, 37.8], [5.14, 10.3, 36.61], [6.67, 7.15, 36.58], [6.68, 5.22, 36.59], [6.68, 9.08, 36.59], [5.14, 7.15, 35.35], [5.14, 10.3, 34.65], [5.14, 7.15, 33.4], [6.67, 10.3, 33.44], [6.68, 8.37, 33.42], [6.68, 5.93, 33.41], [5.14, 10.29, 32.22], [5.15, 7.16, 31.46], [5.15, 10.3, 30.36], [6.68, 7.15, 30.17], [6.64, 5.22, 30.24], [6.69, 9.1, 30.17], [5.15, 7.19, 29.02], [5.13, 4.0, 40.96], [5.14, 0.85, 39.67], [6.67, 4.0, 39.85], [6.67, 2.06, 39.83], [6.67, 12.24, 39.82], [5.14, 4.0, 38.55], [5.14, 0.85, 37.8], [5.14, 4.0, 36.61], [6.67, 0.85, 36.58], [6.68, 11.52, 36.59], [6.68, 2.78, 36.59], [5.14, 0.85, 35.35], [5.14, 4.0, 34.65], [5.14, 0.85, 33.4], [6.68, 4.0, 33.43], [6.67, 2.07, 33.41], [6.67, 12.22, 33.42], [5.13, 4.0, 32.23], [5.14, 0.84, 31.46], [5.12, 4.0, 30.37], [6.66, 0.86, 30.18], [6.68, 11.5, 30.18], [6.64, 2.8, 30.23], [5.14, 0.85, 29.02], [8.2, 10.3, 40.96], [8.21, 7.15, 39.67], [0.53, 10.3, 39.85], [0.53, 8.35, 39.83], [0.53, 5.95, 39.82], [8.21, 10.3, 38.55], [8.21, 7.15, 37.8], [8.21, 10.3, 36.61], [0.53, 7.15, 36.58], [0.53, 5.22, 36.59], [0.53, 9.08, 36.59], [8.21, 7.15, 35.35], [8.21, 10.3, 34.65], [8.21, 7.15, 33.4], [0.54, 10.3, 33.42], [0.54, 8.37, 33.41], [0.53, 5.93, 33.41], [8.21, 10.29, 32.21], [8.22, 7.15, 31.46], [8.22, 10.3, 30.35], [0.54, 7.14, 30.17], [0.54, 5.2, 30.2], [0.52, 9.09, 30.18], [8.22, 7.13, 29.05], [8.2, 4.0, 40.96], [8.21, 0.85, 39.67], [0.53, 4.0, 39.85], [0.53, 2.06, 39.83], [0.53, 12.24, 39.82], [8.21, 4.0, 38.55], [8.21, 0.85, 37.8], [8.21, 4.0, 36.61], [0.53, 0.85, 36.58], [0.53, 11.52, 36.59], [0.53, 2.78, 36.59], [8.21, 0.85, 35.35], [8.21, 4.0, 34.65], [8.21, 0.85, 33.4], [0.53, 4.0, 33.41], [0.53, 2.07, 33.41], [0.53, 12.23, 33.41], [8.21, 4.0, 32.18], [8.2, 0.85, 31.46], [8.19, 4.02, 30.26], [0.51, 0.86, 30.18], [0.52, 11.51, 30.2], [0.51, 2.78, 30.22], [8.17, 0.84, 29.05], [2.06, 10.3, 40.96], [2.07, 7.15, 39.67], [3.6, 10.3, 39.85], [3.6, 8.35, 39.83], [3.6, 5.95, 39.82], [2.06, 10.3, 38.55], [2.07, 7.15, 37.8], [2.07, 10.3, 36.61], [3.6, 7.15, 36.58], [3.6, 5.22, 36.59], [3.6, 9.08, 36.59], [2.07, 7.15, 35.35], [2.07, 10.3, 34.65], [2.07, 7.15, 33.4], [3.59, 10.3, 33.42], [3.6, 8.37, 33.41], [3.6, 5.93, 33.41], [2.06, 10.29, 32.17], [2.07, 7.15, 31.46], [2.08, 10.3, 30.23], [3.61, 7.15, 30.17], [3.61, 5.21, 30.2], [3.63, 9.09, 30.23], [2.08, 7.15, 29.02], [2.06, 4.0, 40.96], [2.07, 0.85, 39.67], [3.6, 4.0, 39.85], [3.6, 2.06, 39.83], [3.6, 12.24, 39.82], [2.06, 4.0, 38.55], [2.07, 0.85, 37.8], [2.07, 4.0, 36.61], [3.6, 0.85, 36.58], [3.6, 11.52, 36.59], [3.6, 2.78, 36.59], [2.07, 0.85, 35.35], [2.07, 4.0, 34.65], [2.06, 0.85, 33.39], [3.59, 4.0, 33.43], [3.6, 2.07, 33.41], [3.6, 12.22, 33.41], [2.06, 4.01, 32.17], [2.06, 0.85, 31.45], [2.07, 3.97, 30.25], [3.62, 0.84, 30.19], [3.63, 11.51, 30.25], [3.63, 2.77, 30.25], [2.06, 0.84, 28.94]], "relaxed_positions_A": [[1.66, 8.37, 7.04], [6.26, 10.53, 7.04], [4.76, 4.06, 9.16], [0.15, 2.24, 9.16], [7.95, 8.19, 8.76], [3.35, 10.72, 8.77], [7.07, 11.72, 8.73], [2.46, 7.18, 8.73], [4.71, 7.32, 9.06], [0.1, 11.57, 9.06], [6.36, 1.27, 8.83], [1.75, 5.03, 8.81], [3.04, 1.6, 10.4], [7.65, 4.7, 10.39], [6.18, 10.69, 10.6], [1.56, 8.2, 10.6], [4.42, 8.47, 12.34], [9.02, 10.42, 12.34], [1.13, 5.4, 12.36], [5.74, 0.9, 12.37], [2.1, 0.91, 12.34], [6.71, 5.39, 12.34], [4.47, 5.08, 12.36], [9.08, 1.21, 12.36], [2.88, 11.38, 12.5], [7.48, 7.51, 12.5], [1.65, 8.25, 14.06], [6.26, 10.63, 14.06], [7.57, 4.34, 14.14], [2.96, 1.96, 14.14], [4.76, 4.08, 15.88], [0.16, 2.22, 15.88], [8.06, 7.33, 15.88], [3.45, 11.56, 15.88], [7.15, 11.63, 15.88], [2.54, 7.26, 15.88], [4.78, 7.39, 15.88], [0.18, 11.5, 15.88], [6.29, 1.13, 15.88], [1.68, 5.16, 15.88], [2.96, 1.96, 17.61], [7.57, 4.34, 17.61], [6.26, 10.63, 17.69], [1.65, 8.25, 17.69], [4.45, 8.51, 19.43], [9.06, 10.37, 19.43], [1.16, 5.26, 19.43], [5.77, 1.03, 19.43], [2.06, 0.97, 19.43], [6.67, 5.33, 19.43], [4.43, 5.2, 19.43], [9.04, 1.1, 19.43], [2.93, 11.46, 19.43], [7.54, 7.43, 19.43], [1.65, 8.25, 21.16], [6.26, 10.63, 21.16], [7.57, 4.34, 21.24], [2.96, 1.96, 21.24], [4.79, 4.06, 23.1], [0.26, 2.23, 23.03], [8.1, 7.34, 22.8], [3.36, 11.49, 22.91], [7.02, 11.68, 23.02], [2.66, 7.37, 22.96], [4.89, 7.41, 22.83], [0.04, 11.4, 22.94], [6.35, 1.24, 22.84], [1.77, 5.3, 23.17], [3.26, 1.38, 25.24], [7.74, 4.49, 24.57], [6.0, 10.95, 24.92], [1.96, 8.72, 24.65], [4.47, 8.43, 26.65], [8.93, 10.55, 26.16], [1.13, 6.14, 26.43], [6.13, 1.7, 26.56], [1.91, 1.53, 27.06], [6.88, 5.5, 26.41], [4.69, 5.17, 26.32], [-0.05, 1.08, 26.05], [2.26, 10.35, 27.87], [7.51, 7.66, 26.11], [8.05, 4.09, 27.83], [2.25, 3.7, 27.85], [5.14, 10.27, 40.96], [5.15, 7.12, 39.67], [6.68, 10.27, 39.85], [6.68, 8.32, 39.82], [6.68, 5.92, 39.82], [5.15, 10.27, 38.55], [5.15, 7.12, 37.8], [5.15, 10.27, 36.61], [6.68, 7.12, 36.57], [6.69, 5.19, 36.59], [6.69, 9.05, 36.59], [5.15, 7.12, 35.34], [5.15, 10.27, 34.65], [5.15, 7.12, 33.38], [6.69, 10.26, 33.43], [6.69, 8.34, 33.39], [6.69, 5.89, 33.39], [5.15, 10.26, 32.22], [5.16, 7.12, 31.43], [5.15, 10.27, 30.36], [6.7, 7.11, 30.17], [6.66, 5.19, 30.25], [6.7, 9.07, 30.19], [5.14, 7.14, 29.06], [5.14, 3.97, 40.96], [5.15, 0.82, 39.67], [6.68, 3.97, 39.85], [6.68, 2.03, 39.82], [6.68, 12.21, 39.82], [5.15, 3.97, 38.55], [5.15, 0.82, 37.8], [5.15, 3.97, 36.61], [6.68, 0.82, 36.57], [6.69, 11.49, 36.59], [6.69, 2.75, 36.59], [5.15, 0.82, 35.34], [5.15, 3.97, 34.65], [5.14, 0.82, 33.38], [6.7, 3.97, 33.42], [6.68, 2.05, 33.39], [6.68, 12.19, 33.39], [5.15, 3.97, 32.23], [5.15, 0.82, 31.44], [5.12, 3.97, 30.37], [6.68, 0.83, 30.17], [6.7, 11.47, 30.2], [6.66, 2.77, 30.23], [5.13, 0.82, 29.06], [8.21, 10.27, 40.96], [8.22, 7.12, 39.67], [0.54, 10.27, 39.85], [0.54, 8.32, 39.82], [0.54, 5.92, 39.82], [8.22, 10.27, 38.55], [8.22, 7.12, 37.8], [8.22, 10.27, 36.61], [0.54, 7.12, 36.57], [0.54, 5.19, 36.59], [0.54, 9.05, 36.59], [8.22, 7.12, 35.34], [8.22, 10.27, 34.65], [8.23, 7.12, 33.38], [0.55, 10.27, 33.42], [0.54, 8.35, 33.41], [0.54, 5.89, 33.41], [8.23, 10.27, 32.21], [8.23, 7.12, 31.44], [8.25, 10.26, 30.36], [0.65, 7.11, 30.13], [0.56, 5.18, 30.2], [0.56, 9.05, 30.2], [8.27, 7.1, 29.1], [8.21, 3.97, 40.96], [8.22, 0.82, 39.67], [0.54, 3.97, 39.85], [0.54, 2.03, 39.82], [0.54, 12.21, 39.82], [8.22, 3.97, 38.55], [8.22, 0.82, 37.8], [8.22, 3.97, 36.61], [0.54, 0.82, 36.57], [0.54, 11.49, 36.59], [0.54, 2.75, 36.59], [8.22, 0.82, 35.34], [8.22, 3.97, 34.65], [8.22, 0.82, 33.38], [0.54, 3.97, 33.42], [0.54, 2.05, 33.41], [0.54, 12.18, 33.41], [8.23, 3.97, 32.18], [8.22, 0.82, 31.44], [8.21, 3.99, 30.27], [0.6, 0.83, 30.15], [0.55, 11.48, 30.21], [0.53, 2.75, 30.22], [8.23, 0.82, 29.1], [2.07, 10.27, 40.96], [2.08, 7.12, 39.67], [3.61, 10.27, 39.85], [3.61, 8.32, 39.82], [3.61, 5.92, 39.82], [2.08, 10.27, 38.55], [2.08, 7.12, 37.8], [2.08, 10.27, 36.61], [3.61, 7.12, 36.57], [3.61, 5.19, 36.59], [3.62, 9.05, 36.59], [2.08, 7.12, 35.34], [2.08, 10.27, 34.65], [2.08, 7.12, 33.41], [3.6, 10.26, 33.42], [3.62, 8.35, 33.41], [3.62, 5.89, 33.41], [2.07, 10.26, 32.17], [2.08, 7.12, 31.5], [2.1, 10.27, 30.26], [3.55, 7.12, 30.14], [3.6, 5.19, 30.22], [3.63, 9.05, 30.24], [2.1, 7.12, 28.82], [2.07, 3.97, 40.96], [2.08, 0.82, 39.67], [3.61, 3.97, 39.85], [3.61, 2.03, 39.82], [3.61, 12.21, 39.82], [2.08, 3.97, 38.55], [2.08, 0.82, 37.8], [2.08, 3.97, 36.61], [3.61, 0.82, 36.57], [3.61, 11.49, 36.59], [3.62, 2.75, 36.59], [2.08, 0.82, 35.34], [2.08, 3.97, 34.65], [2.07, 0.82, 33.41], [3.6, 3.97, 33.43], [3.61, 2.05, 33.41], [3.61, 12.18, 33.41], [2.07, 3.98, 32.18], [2.06, 0.82, 31.5], [2.08, 3.95, 30.29], [3.56, 0.81, 30.16], [3.63, 11.49, 30.26], [3.62, 2.73, 30.27], [2.08, 0.79, 28.82]], "largest_force_eV_per_A": 0.052}, "notes_on_the_results": {"warnings": ["Rb₂ZnCl₄'s bare levels, and so the dipole, are those of its partly filled plane, and may be far from a real surface's. So may the line-up, where the crystals hardly bond.", "The joined cell has rearranged, moving an atom of Cl in Rb₂ZnCl₄ by 1.9 Å, and another search could end elsewhere.", "The crystals have begun to react or mix, and the values include that. These atoms have lost at least half of their shortest bonds to their own crystal, and are bonded to the other: 1 Cl of Rb₂ZnCl₄ (from Zn to Ru)."]}, "run_times": ["structure search with the learned potential PET-MAD and D3 (228 atoms): 562 s on 16 vCPUs (AMD EPYC).", "r²SCAN+rVV10 potentials and edges of a bulk crystal in our DFT code (28 atoms): 13 s on 16 vCPUs (AMD EPYC).", "HSE06 band edges of a bulk crystal in our DFT code (28 atoms): 16 s on 60 vCPUs (Intel Xeon).", "r²SCAN+rVV10 relaxation of a slab in our DFT code, 3 runs (84 to 228 atoms): 32 to 1,563 s each on 16 vCPUs (AMD EPYC, Intel Xeon).", "r²SCAN+rVV10 single point of a slab in our DFT code (228 atoms): 363 s on 60 vCPUs (Intel Xeon).", "r²SCAN+rVV10 single point of a slab in our DFT code, 2 runs (84 to 144 atoms): 101 to 122 s each on 16 vCPUs (AMD EPYC, Intel Xeon)."]}